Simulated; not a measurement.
{"formula": "AuSiF6", "space_group": "P-1", "property": "altermagnetism and spin splitting", "method": {"name": "r²SCAN", "program": "dft", "known_error": "Its classing of a given order agreed with a second analysis for all 137 antiferromagnets in our tests, so it is as sure as the calculated order and structure."}, "notes": ["The values leave out spin–orbit coupling.", "The remaining notes are on the crystal's structure and ground state.", "With spin–orbit coupling a gap in r²SCAN is usually too narrow, so it needn't be nearer the real one than the gap without.", "r²SCAN can choose the wrong magnetic order, or give one to a crystal that really has none."], "caution": "The crystal's structure or ground state is in some doubt; see the notes after the results.", "values": {"is_altermagnet": false, "largest_spin_moment_within_a_sphere_μB": 0.62}, "structure": {"cell": {"a": 4.813, "b": 5.432, "c": 5.123, "alpha": 66.88, "beta": 89.76, "gamma": 58.04}, "sites": [["Au", "1a", 0, 0, 0], ["Si", "1f", 0.5, 0, 0.5], ["F", "2i", 0.1296, 0.1753, 0.2501], ["F", "2i", 0.2623, 0.1602, 0.7162], ["F", "2i", 0.4837, 0.3345, 0.3256]], "relaxed_in": "r²SCAN", "starting_structure": "a guess, made by putting other elements into a known structure and scaling its cell"}, "ground_state": {"method": "r²SCAN", "program": "dft", "energy_above_hull_meV_per_atom": 54, "magnetic_order": "antiferromagnetic"}, "notes_on_the_results": {"notes": ["In the calculated order, spins are parallel out to 4.81 Å, and opposed in all of the Au–Au pairs at 5.00 Å and in all at 5.12 Å. The real crystal's pattern can be another.", "It isn't an altermagnet, since a translation takes one spin's atoms to the other's, which makes the two spins' bands the same at every k-point. None of the orders that were searched is one.", "The remaining notes are on the crystal's structure and ground state.", "The crystal's relaxation moved far from the starting structure.", "Without a U, the gap in r²SCAN of a compound with moments on an open d shell can be several times too narrow."]}}